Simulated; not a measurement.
{"title": "Zn dissolved in ordered Ta₄N₃", "series": ["Guests in ordered Ta₄N₃, between the sites", "Guests in ordered Ta₄N₃, on the N site", "Guests in ordered Ta₄N₃, on the Ta site", "Zn in conducting nitrides, between the sites", "Zn in conducting nitrides, on a metal's site", "Zn in conducting nitrides, on a non-metal's site"], "method": "Plane-wave PAW DFT in our DFT code, in a neutral periodic cell of the ideal crystal, of fixed size, at 0 K, with no zero-point energy or spin–orbit coupling. The learned potential PET-MAD-S 1.6 proposed starting structures, and gives none of the values. r²SCAN relaxed them with quicker settings: a 2×2×2 k-mesh, a smearing of 0.2 eV, coarser grids, larger cores for a host's late metals, and plane waves that fade out around 390 eV. r²SCAN's energies are single points at those structures, on a 6×6×6 mesh (interpolated from a coarser one) with that cutoff at 510 eV and a search for lower electronic and magnetic states, and are extrapolated from a smearing of 0.1 eV to none. PBEsol, RPBE and optB86b-vdW gave single points on the coarse mesh, with spin only where r²SCAN has moments and with those structures stretched to each one's own lattice, and take r²SCAN's correction for the mesh. Tantalum has 13 valence electrons.", "definitions": "A solution energy is that of putting one guest atom in the crystal, and is positive where that costs energy. The guest comes from hexagonal close-packed Zn. A removed host atom joins its own pure element (body-centred cubic Ta; N₂ gas), so energies for different sites aren't for one equilibrium. A relaxation volume is by how much the defect would swell the crystal at a fixed shape (which the bulk modulus also assumes), from the cell's pressure. The strain energy is roughly what that swelling would take off the solution energy, and hasn't been taken off.", "known_errors": "These solution energies haven't been checked against measurements. In tests, a final mesh 1.6 times as dense moved 9 solution energies by 0.03 eV on average (0.9% of their size, and 0.06 eV at most). Cells of twice the size moved 15 solution energies by 0.05 eV on average (1.4% of their size, and 0.19 eV at most). VASP in our DFT code's place moved 9 solution energies by 0.01 eV on average (0.3% of their size, and 0.03 eV at most).", "host": {"name": "ordered Ta₄N₃", "structure": "Nb₄N₃ type, which is rock salt with ordered vacancies on a quarter of the nitrogen sites", "space_group": "I4/mmm (139)", "r²SCAN lattice constants, Å": [4.381, 4.381, 8.578], "r²SCAN bulk modulus, GPa": 324, "supercell": "112 sites, at least 12.26 Å from their images", "formation energy, eV per atom": {"r²SCAN": -1.06, "PBEsol": -1.1, "RPBE": -0.75, "optB86b-vdW": -1.09}, "r²SCAN mean Bader charges, e": {"Ta": 1.41, "N": -1.89}}, "sites": {"on the Ta site": {"solution energy, eV": {"against pure Ta": {"r²SCAN": 1.66, "PBEsol": 2.02, "RPBE": 1.62, "optB86b-vdW": 1.85}}, "agreement": "r²SCAN, PBEsol, RPBE and optB86b-vdW put it from 1.62 to 2.02 eV, a spread of 24% of r²SCAN's value.", "in r²SCAN": {"guest's nearest atoms' distances, Å": {"N": [2.26, 2.26, 2.26, 2.26, 2.88], "Ta": [2.72, 2.72, 2.72, 2.72]}, "guest's Bader charge, e": 0.6, "guest's Bader volume, Å³": 10.7, "guest's moment, μB": 0.0, "relaxation volume, Å³": -0.4, "those distances in the perfect crystal, Å": {"N": [2.2, 2.2, 2.2, 2.2, 2.3]}, "guest's distance from the site, Å": 0.49, "largest move of a host atom, Å": 0.09, "strain energy of the fixed cell, eV": 0.0, "atoms around the guest (x y z from it, Å)": "N 0.00 2.16 0.65; N 0.00 -2.16 0.65; N -2.17 0.00 0.65; N 2.17 0.00 0.65; Ta 0.00 2.26 -1.52; Ta -2.26 0.00 -1.52; Ta 2.26 0.00 -1.52; Ta 0.00 -2.26 -1.52; N 0.00 0.00 2.88; Ta -2.17 2.17 0.79; Ta 2.18 2.17 0.79; Ta -2.17 -2.18 0.79; Ta 2.17 -2.18 0.79; N -2.19 2.19 -1.50; N 2.19 2.19 -1.50; N -2.19 -2.19 -1.50; N 2.19 -2.19 -1.50; Ta 0.00 0.00 -3.47", "each Wyckoff site's energy over the lowest, with the quicker settings, eV": [["4c", 1.08], ["4e", 0.0]]}}, "on the N site": {"solution energy, eV": {"against pure N": {"r²SCAN": 6.39, "PBEsol": 6.66, "RPBE": 5.76, "optB86b-vdW": 6.48}}, "agreement": "r²SCAN, PBEsol, RPBE and optB86b-vdW put it from 5.76 to 6.66 eV, a spread of 14% of r²SCAN's value.", "in r²SCAN": {"guest's nearest atoms' distances, Å": {"Ta": [2.39, 2.39, 2.39, 2.4, 2.42, 2.42]}, "guest's Bader charge, e": -1.19, "guest's Bader volume, Å³": 14.4, "guest's moment, μB": 0.0, "relaxation volume, Å³": 12.1, "those distances in the perfect crystal, Å": {"Ta": [2.19, 2.19, 2.19, 2.19, 2.3, 2.3]}, "guest's distance from the site, Å": 0.0, "largest move of a host atom, Å": 0.2, "strain energy of the fixed cell, eV": 0.11, "atoms around the guest (x y z from it, Å)": "Ta 2.39 0.00 0.00; Ta 0.00 -2.39 0.00; Ta 0.00 2.39 0.00; Ta -2.40 0.00 0.00; Ta 0.00 0.00 2.42; Ta 0.00 0.00 -2.42; N 2.22 0.00 -2.19; N 0.00 -2.22 -2.19; N 2.22 0.00 2.19; N -2.22 0.00 -2.19; N 0.00 2.22 2.19; N 0.00 2.22 -2.19; N -2.22 0.00 2.19; N 0.00 -2.22 2.19", "each Wyckoff site's energy over the lowest, with the quicker settings, eV": [["2a", 0.0], ["4d", 1.24]]}}, "added, as an interstitial": {"solution energy, eV": {"r²SCAN": 4.42, "PBEsol": 4.14, "RPBE": 4.35, "optB86b-vdW": 4.13}, "agreement": "r²SCAN, PBEsol, RPBE and optB86b-vdW put it from 4.13 to 4.42 eV, a spread of 7% of r²SCAN's value.", "in r²SCAN": {"form": "The guest lies off the sites, 1.99 Å from the nearest.", "guest's nearest atoms' distances, Å": {"Ta": [2.33, 2.33, 2.39, 2.39, 2.39, 2.39]}, "guest's Bader charge, e": -1.09, "guest's Bader volume, Å³": 13.7, "guest's moment, μB": 0.0, "relaxation volume, Å³": 12.7, "atoms around the guest (x y z from it, Å)": "Ta 0.01 0.00 2.33; Ta 0.00 0.00 -2.33; Ta -2.39 0.00 0.00; Ta 0.00 2.39 0.00; Ta 0.00 -2.39 0.00; Ta 2.39 0.00 0.00; N -2.21 0.00 2.15; N -2.21 0.00 -2.15; N 0.00 2.21 -2.15; N 0.00 2.21 2.15; N 0.00 -2.21 -2.15; N 2.21 0.00 -2.15; N 0.00 -2.21 2.15; N 2.21 0.00 2.15; N 2.19 -2.19 0.00; N -2.19 2.19 0.00; N -2.19 -2.19 0.00; N 2.19 2.19 0.00", "strain energy of the fixed cell, eV": 0.12}}}, "notes_on_the_results": {"doubts": ["In r²SCAN this ideal crystal would gain by forming vacancies at any chemical potentials, so a real one probably differs from it, and nothing is given for an equilibrium."]}, "run_times": ["r²SCAN relaxation of the perfect supercell, in our DFT code (112 atoms): 73 s on 16 vCPUs (AMD EPYC).", "r²SCAN single points at the full cutoff, on the fine mesh with a search for lower electronic states, and on the coarse mesh, in our DFT code (112 atoms): 1,028 s on 16 vCPUs (AMD EPYC).", "single points in PBEsol, RPBE, optB86b-vdW, in our DFT code (112 atoms): 108 s on 8 vCPUs (AMD EPYC).", "relaxations of a reference crystal or molecule in each functional, in our DFT code, 8 runs (1 to 7 atoms): 5 to 128 s each on 8 vCPUs (AMD EPYC).", "a search for single sites' forms with the learned potential PET-MAD-S 1.6, which only proposes structures, 2 runs (112 atoms): 157 to 209 s each on 4 vCPUs (Intel Xeon).", "r²SCAN relaxations of one site, in our DFT code, 2 runs (112 atoms): 376 to 524 s each on 8 vCPUs (AMD EPYC 9755).", "r²SCAN single points at the full cutoff, on the fine mesh with a search for lower electronic states, and on the coarse mesh, in our DFT code, 5 runs (112 to 113 atoms): 42 to 52 s each on one H100.", "single points in PBEsol, RPBE, optB86b-vdW, in our DFT code, 3 runs (112 to 113 atoms): 10 to 20 s each on one H100.", "a search for forms and paths with the learned potential PET-MAD-S 1.6, which only proposes structures, 2 runs (113 atoms): 2,286 to 4,158 s each on 8 vCPUs (Intel Xeon).", "a stretch of the search for the lowest path, which is many r²SCAN relaxations and elastic bands, in our DFT code, 3 runs (113 atoms): 356 to 450 s each on one H100.", "a search for forms and paths with the learned potential PET-OMat-S 1.0, which only proposes structures (113 atoms): 2,611 s on 8 vCPUs (AMD EPYC)."]}